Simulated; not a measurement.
{"formula": "Ba7Bi(BO3)6", "space_group": "R-3", "property": "phonon spectrum", "method": {"name": "harmonic phonons by finite displacements in r²SCAN", "program": "The DFT code for the forces and phonopy 4.13 for the interpolation, with our own scripts for the force constants and sums", "known_error": "In our tests of r²SCAN on magnetic insulators, mostly with a U, the highest optical frequency at Γ, without any longitudinal shift, was typically 1% from the measured one and at worst 35% (17 crystals), and the entropy, which lacks the spins' part, up to 22% too low (4)."}, "notes": ["The force constants are from frozen waves at 4 distinct wavevectors, on a superlattice that is at least 16 Å across.", "The sums over the modes are given whether or not the crystal survives to each temperature, and leave out anharmonicity, thermal expansion and the spins' part.", "An instability between the calculated wavevectors could be missed, as could a weak one to a uniform strain.", "The Debye temperature is that of a Debye spectrum with the same mean frequency, and can lie far from the usual one, which rests on the sound waves.", "The dispersion's lines are in the reciprocal axes of the conventional cell, and run from Γ up to the wave that doubles the primitive cell. A point with * is interpolated, which is least sure for the lowest branches, and can make a real mode imaginary. Without the LO–TO splitting, its longitudinal modes may be too low at ζ = 0, and any interpolated point is less sure. Only the lowest and the highest modes are listed, and … stands for the rest.", "Wavevectors q are in the reciprocal axes of the conventional cell. After ≡ comes the shortest equivalent one.", "The vibrations are calculated without spin–orbit coupling, which can shift them with such heavy atoms.", "The remaining notes are on the crystal's structure and ground state.", "r²SCAN can choose the wrong magnetic order, or give one to a crystal that really has none."], "caution": "Some of these results are doubtful; see the notes after them.", "values": {"has_imaginary_modes": false, "highest_frequency_cm-1": 1327, "optical_frequencies_at_gamma_cm-1": [49, 49, 52, 65, 68, 68, 71, 80, 80, 82, 88, 99, 99, 99, 99, 107, 109, 126, 126, 128, 128, 129, 143, 143, 145, 145, 149, 168, 168, 173, 178, 180, 180, 184, 184, 187, 187, 209, 212, 212, 216, 216, 220, 227, 228, 228, 238, 238, 244, 244, 268, 268, 269, 273, 273, 287, 311, 537, 548, 548, 552, 552, 555, 577, 580, 580, 582, 586, 586, 737, 737, 741, 749, 749, 754, 888, 888, 888, 896, 896, 896, 1126, 1126, 1132, 1159, 1159, 1191, 1292, 1292, 1301, 1301, 1306, 1314], "frequencies_at_zone_boundary_cm-1": {"q = (0, 1/2, 1) ≡ (1/2, 1/2, 0)": [41, 45, 48, 54, 54, 58, 63, 63, 67, 70, 74, 77, 81, 86, 88, 95, 96, 103, 107, 113, 117, 119, 123, 129, 133, 137, 142, 142, 156, 160, 166, 169, 171, 173, 174, 180, 184, 186, 190, 195, 201, 210, 218, 218, 224, 224, 228, 236, 238, 240, 241, 249, 256, 258, 260, 274, 291, 296, 303, 312, 538, 540, 546, 551, 555, 561, 573, 580, 580, 584, 588, 591, 737, 739, 744, 751, 752, 752, 888, 888, 888, 895, 895, 896, 1130, 1136, 1137, 1145, 1154, 1212, 1287, 1290, 1293, 1312, 1324, 1326], "q = (1/2, 0, 1/2)": [42, 46, 48, 50, 57, 60, 61, 64, 68, 71, 74, 76, 81, 87, 94, 97, 102, 104, 106, 112, 113, 116, 124, 126, 134, 137, 143, 143, 154, 162, 165, 169, 169, 172, 179, 180, 182, 184, 188, 194, 202, 205, 209, 220, 221, 224, 227, 228, 233, 236, 243, 249, 258, 268, 276, 280, 281, 284, 310, 314, 535, 542, 549, 552, 554, 559, 576, 579, 580, 584, 587, 588, 738, 739, 743, 749, 751, 752, 887, 888, 889, 895, 896, 896, 1128, 1140, 1149, 1151, 1168, 1204, 1287, 1299, 1301, 1307, 1309, 1326], "q = (0, 0, 3/2) ≡ (0, 1, 1/2)": [43, 43, 44, 44, 54, 54, 57, 58, 65, 73, 75, 75, 85, 85, 86, 93, 93, 108, 111, 111, 118, 118, 120, 136, 142, 142, 143, 143, 145, 153, 155, 170, 170, 178, 178, 186, 186, 187, 191, 193, 203, 203, 210, 219, 219, 225, 225, 236, 238, 241, 241, 261, 261, 262, 262, 273, 287, 287, 297, 312, 540, 547, 547, 550, 550, 562, 575, 575, 580, 580, 590, 592, 738, 738, 743, 751, 751, 754, 888, 888, 888, 894, 894, 897, 1138, 1138, 1140, 1148, 1148, 1206, 1286, 1293, 1293, 1309, 1325, 1325]}, "dispersion_cm-1": {"(ζ, 0, 0)": {"ζ = 0": [0, 0, 0, 49, 49, 52, 65, 68, 68, 71, 81, 81, 82, 88, 99, 99, 99, 99, 107, 109, 126, 126, 128, 128, "…", 1191, 1292, 1292, 1301, 1301, 1306, 1314], "ζ = 3/4*": [43, 47, 50, 52, 56, 57, 62, 65, 67, 69, 71, 76, 81, 81, 87, "…", 1291, 1292, 1314, 1322, 1327], "ζ = 3/2": [41, 45, 48, 54, 54, 58, 63, 63, 67, 70, 74, 77, 81, 86, 88, "…", 1290, 1293, 1312, 1324, 1326]}, "(ζ, ζ, 0)": {"ζ = 0": [0, 0, 0, 49, 49, 52, 65, 68, 68, 71, 81, 81, 82, 88, 99, 99, 99, 99, 107, 109, 126, 126, 128, 128, "…", 1191, 1292, 1292, 1301, 1301, 1306, 1314], "ζ = 1/3*": [32, 39, 48, 51, 53, 61, 64, 65, 66, 71, 72, 77, 79, 83, 89, "…", 1293, 1295, 1311, 1315, 1324], "ζ = 1/2": [41, 45, 48, 54, 54, 58, 63, 63, 67, 70, 74, 77, 81, 86, 88, "…", 1290, 1293, 1312, 1324, 1326]}, "(0, 0, ζ)": {"ζ = 0": [0, 0, 0, 49, 49, 52, 65, 68, 68, 71, 81, 81, 82, 88, 99, 99, 99, 99, 107, 109, 126, 126, 128, 128, "…", 1191, 1292, 1292, 1301, 1301, 1306, 1314], "ζ = 3/4*": [45, 45, 55, 55, 57, 57, 61, 63, 63, 71, 73, 73, 85, 85, 89, 101, 106, 106, 111, 111, 112, 119, "…", 1219, 1289, 1289, 1291, 1318, 1324, 1324], "ζ = 3/2": [43, 43, 44, 44, 54, 54, 57, 58, 65, 73, 75, 75, 85, 85, 86, 93, 93, 108, 111, 111, 118, 118, 120, "…", 1206, 1286, 1293, 1293, 1309, 1325, 1325]}}, "density_of_states": {"bin_width_cm-1": 100, "percent_of_modes": [17, 24, 19, 2, 0, 12, 0, 6, 6, 0, 0, 5, 4, 3]}, "mean_frequency_cm-1": 426, "mean_frequency_by_element_cm-1": {"Ba": 96, "Bi": 116, "B": 870, "O": 424}, "debye_temperature_of_the_mean_frequency_K": 818, "widest_gap_cm-1": 228, "branch_groups": [{"branches": 60, "range_cm-1": [0, 315], "kinetic_energy_percent": {"O": 55, "Ba": 35}}, {"branches": 6, "range_cm-1": [535, 562], "kinetic_energy_percent": {"O": 92}}, {"branches": 6, "range_cm-1": [573, 594], "kinetic_energy_percent": {"O": 91}}, {"branches": 6, "range_cm-1": [737, 754], "kinetic_energy_percent": {"B": 80, "O": 20}}, {"branches": 6, "range_cm-1": [886, 897], "kinetic_energy_percent": {"O": 97}}, {"branches": 5, "range_cm-1": [1125, 1173], "kinetic_energy_percent": {"B": 72, "O": 28}}, {"branches": 1, "range_cm-1": [1190, 1219], "kinetic_energy_percent": {"B": 71, "O": 29}}, {"branches": 6, "range_cm-1": [1285, 1327], "kinetic_energy_percent": {"B": 73, "O": 27}}], "zero_point_energy_meV_per_atom": 79.3, "vibrational_free_energy_meV_per_atom": {"50 K": 79, "100 K": 76, "200 K": 63, "298 K": 42, "600 K": -55, "1000 K": -236}, "vibrational_entropy_J_per_K_mol_atoms": {"50 K": 2.9, "100 K": 8.2, "200 K": 17.0, "298 K": 23.5, "600 K": 37.4, "1000 K": 49.1}, "isochoric_heat_capacity_J_per_K_mol_atoms": {"50 K": 5.1, "100 K": 10.2, "200 K": 15.0, "298 K": 17.7, "600 K": 21.9, "1000 K": 23.7}, "isochoric_specific_heat_at_298_K_J_per_g_K": 0.372, "mean_on_site_force_constant_N_per_m": {"Ba": 96, "Bi": 237, "B": 584, "O": 266}, "rms_displacement_along_one_axis_at_298_K_Å": {"Ba": 0.105, "Bi": 0.086, "B": 0.095, "O": 0.119}, "rms_displacement_along_one_axis_at_0_K_Å": {"Ba": 0.04, "Bi": 0.031, "B": 0.056, "O": 0.066}, "rms_displacement_by_axis_at_298_K_Å": {"Ba": {"c": 0.095, "perpendicular to c": 0.11}, "Bi": {"c": 0.089, "perpendicular to c": 0.083}, "B": {"c": 0.089, "perpendicular to c": 0.098}, "O": {"c": 0.11, "perpendicular to c": 0.124}}}, "structure": {"cell": {"a": 13.221, "c": 9.695}, "sites": [["Ba", "3a", 0, 0, 0], ["Ba", "18f", 0.0353, 0.4639, 0.305], ["Bi", "3b", 0, 0, 0.5], ["B", "18f", 0.0571, 0.1972, 0.2479], ["O", "18f", -0.0055, 0.745, 0.8083], ["O", "18f", 0.034, 0.1658, 0.3887], ["O", "18f", 0.0413, 0.8684, 0.1766]], "relaxed_in": "r²SCAN", "starting_structure": "a guess, made by putting other elements into another crystal's structure, and relaxing or resizing it with learned potentials"}, "ground_state": {"method": "r²SCAN", "program": "dft", "energy_above_hull_meV_per_atom": 0, "magnetic_order": "ferromagnetic", "kind_of_order_is_decided_in_this_method": false}, "notes_on_the_results": {"notes": ["No Born charges could be had, so the LO–TO splitting is left out near Γ, and the top of each band of modes may be too low. So may the highest frequency, and any gap between the bands may be too wide or not be real.", "The zone's boundary is listed only where a wave doubles the cell. The softest mode there has 67% of its kinetic energy on Ba, 18% on Bi and 13% on O, and moves the atoms mostly perpendicular to c. Ba moves furthest.", "The forces are those of its calculated ferromagnetic order at 0 K.", "The remaining notes are on the crystal's structure and ground state.", "The magnetic order is undecided, since a rougher run with opposed spins, which are slight within the atomic spheres, ended near or below parallel spins and wasn't followed up.", "In r²SCAN, a gap as narrow as this crystal's is often half the real one, or less.", "By the formula's charges, its Bi has a partly filled s shell, so in the real crystal those ions may split into two valences, and have no moments. In our tests the lowest forms of BaBiO₃, SrBiO₃ and BiO₂ had two Bi sites and no moments."]}, "run_times": {"this_property": ["r²SCAN single point, 150 runs (spin-polarised): from 32 s (32 atoms, 128 k-points) to 7.6 min (64 atoms, 4×4×4 k-mesh) on 16 vCPUs, summing to 5.8 h.", "PBEsol single point (32 atoms, 3×3×3 k-mesh, spin-polarised): 14 s on 4 vCPUs (AMD EPYC).", "PBEsol single point, 2 runs (32 atoms, spin-polarised): 15 s (100 k-points) and 24 s (6×6×6 k-mesh) on 16 vCPUs (AMD EPYC).", "PBEsol relaxation (32 atoms, 54 k-points, spin-polarised, 6 steps): 22 s on 16 vCPUs (AMD EPYC).", "PBEsol single point with band energies, 2 runs (32 atoms, 6×6×6 k-mesh, spin-polarised): 38 s (bands at 25 k-points) and 45 s (bands at 98 k-points) on 16 vCPUs (AMD EPYC).", "phonopy, phonon spectrum and thermal properties from given force constants (32 atoms): 3 s on 4 vCPUs (AMD EPYC).", "phonopy, phonon density of states from given force constants (32 atoms): 3 s on 4 vCPUs (Intel Xeon).", "phonopy, phonon dispersion from given force constants (32 atoms): 3 s on 4 vCPUs (AMD EPYC).", "Together these used 93 vCPU-hours."]}}